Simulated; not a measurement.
{"formula": "La2PoO2", "space_group": "I4/mmm", "property": "band gap", "method": {"name": "HSE06, without phonons or spin–orbit coupling, but for the values that name the coupling", "program": "dft", "known_error": "We have no test against measurement on compounds of Po or At, and in our tests on 56 of Tl, Pb or Bi, HSE06 without spin–orbit coupling missed the measured gap by 0.5 eV on average, and was usually too wide."}, "notes": ["HSE06's band edges were sought on its k-mesh, at points where the ground state's bands lie at or near their edges, and where its own levels pointed to a narrower gap. So a place that symmetry doesn't fix is usually taken from those bands, and is only rough.", "The change that spin–orbit coupling makes to the gap is from HSE06 made self-consistent with it.", "In our tests on 16 gaps under 4 eV, HSE06 with the coupling was 0.2 eV narrower than measured on average, and it can be 1 eV narrower in an ionic crystal.", "Coordinates of k are in the reciprocal axes of the conventional cell.", "The remaining notes are on the crystal's structure and ground state.", "Nearly all the compounds of Po from which the hull is built are copies of like elements' compounds, so a missing competing phase is likelier than usual."], "structure": {"cell": {"a": 4.171, "c": 13.321}, "sites": [["La", "4e", 0, 0, 0.3384], ["Po", "2a", 0, 0, 0], ["O", "4d", 0, 0.5, 0.25]], "relaxed_in": "r²SCAN", "starting_structure": "a guess, made by putting other elements into another crystal's structure, with its cell estimated from like compounds, by learned potentials and a fit to DFT's volumes"}, "values": {"band_gap_eV": 2.31, "gap_type": "indirect", "valence_top_at": "near k = (0.33, 0, 0)", "conduction_bottom_at": "zone-boundary point k = (0, 0, 1)", "least_direct_gap_eV": 2.59, "least_direct_gap_at": "zone-boundary point k = (0, 0, 1)", "band_gap_with_spin_orbit_eV": 1.73, "least_direct_gap_with_spin_orbit_eV": 1.85}, "ground_state": {"method": "r²SCAN", "program": "dft", "energy_above_hull_meV_per_atom": 0, "band_gap_eV": 2.08, "band_gap_with_spin_orbit_eV": 1.53, "magnetic_order": "none"}, "run_times": {"this_property": ["HSE06 single point with band energies, 2 runs (5 atoms, bands at 2 k-points): 4 s (32 k-points) and 16 s (72 k-points) on 16 vCPUs.", "HSE06+SOC single point with band energies (5 atoms, 32 k-points, bands at 2 k-points): 1.9 min on 16 vCPUs (Intel Xeon).", "Together these used 35 vCPU-minutes."]}}